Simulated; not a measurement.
{"material": "R-3m PtCoO₂(0001) on Pnma GdGaO₃(001)", "family": "metals on semiconductors and insulators", "design": {"substrate": "GdGaO3", "film": "PtCoO2", "fit": 1}, "method": "One abrupt interface between two stoichiometric slabs in vacuum, at 0 K, with the film strained to the substrate. Indices are on the axes of each space group's standard setting. Each crystal was relaxed beforehand in r²SCAN+rVV10 in VASP. The learned potential PET-MAD ranked its faces and endings, and with D3 chose the arrangement, and but for magnetic metals and some other magnets set the film's thinning and inner displacements and each slab's far face, which DFT holds as they are. r²SCAN+rVV10 in our DFT code (PAW, 480 eV, dipole correction) relaxed up to 6 Å on each side of the interface, and the same atoms of each slab alone, for up to three pairs of endings. The values are those of the pair with the highest work of separation less the cost of its two cuts, which is the potential's less what the bare slabs gain in DFT. Band edges are those of the unstrained bulk crystals in HSE06, plus any spin–orbit shift from r²SCAN in VASP, lined up by the atoms' potentials in each slab's middle, and followed to the interface along any field there.", "check_against_measurements": {"summary": "The barriers were compared with published measurements on 249 pairs, whatever face was measured and with a pair's two barriers related by its measured gap, and were 0.45 eV off for electrons and 0.53 for holes (root mean square), with the largest misses on wide gaps. Their differences between two substrates under one metal beat predicting none, though for electrons only narrowly without the gaps of over 5 eV, but those between two metals on one substrate didn't: they were 0.44 eV off against 0.38, though 70% of those measured at 0.2 eV or more had the right sign. The works were compared with those of 62 pairs, mostly from liquid drops on ceramics or glass and then raised by 28% (the median by which the solid metals' calculated surface energies exceed their liquids' measured surface tensions), and were 0.76 J/m² too high on average, most of all on nitrides, SiC and diamond, and their differences were worse than predicting none (1.04 against 0.54 J/m²). The dipole is unchecked. Where two metals' barriers were calculated to differ by 0.65 eV or more, the measured difference was typically a third of that, so a ranking of metals is the calculation's, and may not hold in real contacts. The 25 electron barriers that were calculated at 0.6 eV or less, with 1.5 eV or more for holes, were 0.5 eV too low on average. About a fifth of the library was added after this comparison: most of its magnets, ordered alloys and semimetals, every crystal of over 24 atoms, and those with Pr, Nd or a noble gas. Eleven electron barriers with those metals, seven of them Cr's, were then 0.77 eV off, or 0.43 without Cr on BN, which was 2.2 eV too low. Three more were stopped unfinished.", "properties": {"electron barrier": {"bar": "missed, with an error in a change of substrate of 0.63 eV, against a bar of 0.40 and 1.31 for predicting no change", "least_change_taken_as_resolved": "0.65 eV"}, "hole barrier": {"bar": "missed, with an error in a change of substrate of 0.80 eV, against a bar of 0.40 and 1.71 for predicting no change", "least_change_taken_as_resolved": "0.8 eV"}}, "failed": {"a barrier's change between two metals on one substrate": "an error of 0.44 eV, against a bar of 0.40 and 0.38 for predicting no change", "work of separation": "an error in a change of 1.04 J/m², against a bar of 0.45 and 0.54 for predicting no change"}}, "known_limit": "Against measurements of liquid metals on crystals with a gap, this method's works of separation did worse than predicting no change. They are those of ideal, clean faces, and can be many times the measured ones, above all on diamond, SiC and nitrides. Where our DFT code holds a lanthanide's 4f shell in the core, it uses pslibrary's PAW files with an added f projector. That projector was set by agreement with VASP, so a repeat in VASP isn't wholly independent.", "warnings": ["The 4f electrons of Gd are held in the core, as for a trivalent atom, by pslibrary's PAW files with an added f projector that was set by agreement with VASP.", "Nothing tests how far the two crystals would react in time, or whether this interface could be grown. Other faces, endings or oxygen contents can give very different values."], "substrate": {"formula": "GdGaO3", "space_group": "Pnma", "lattice_lengths_A": [5.528, 7.578, 5.285], "face": "(001)", "cells_in_the_ending": 1, "outer_planes_before_relaxing": "O₂, O at 0.5 Å, Gd₂Ga₂ at 1.0 Å, O at 1.6 Å", "on_the_relaxed_bare_face": "each element's outermost atom lies at a depth of 0.0 Å for O, 0.8 Å for Gd and 0.9 Å for Ga", "hse06_gap_eV": 5.82, "r2scan_rvv10_gap_without_spin_orbit_coupling_eV": 4.77, "spin_orbit_coupling_included": true, "bare_ionisation_energy_eV": 7.56, "bare_electron_affinity_eV": 1.74}, "film": {"formula": "PtCoO2", "space_group": "R-3m", "lattice_lengths_A": [2.815, 2.815, 17.819], "face": "(0001)", "cells_in_the_ending": 1, "outer_planes_before_relaxing": "Pt, O at 2.0 Å, Co at 3.0 Å", "on_the_relaxed_bare_face": "each element's outermost atom lies at a depth of 0.0 Å for Pt, 2.0 Å for O and 3.0 Å for Co", "note": "The lattice lengths are the unstrained crystal's, and the bare levels the strained film's.", "bare_work_function_eV": 5.15}, "fit": "12 cells of PtCoO₂(0001) on 2 of GdGaO₃(001), with [1-210] along [100], in 83.8 Å² and 236 atoms; the film is strained by +3.6% and −1.8% in the plane and −0.1% along its normal", "values": {"electron_barrier_eV": 3.37, "hole_barrier_eV": 2.45, "work_of_separation_J_per_m2": 3.34, "shortest_distance_across_A": 1.98, "interface_dipole_eV": 0.04}, "standard_errors": {}, "definitions": {"electron_barrier_eV": "The substrate's conduction edge less the Fermi level.", "hole_barrier_eV": "The Fermi level less the substrate's valence edge.", "work_of_separation_J_per_m2": "The energy to part the interface into two relaxed slabs, with the film still strained.", "shortest_distance_across_A": "The shortest distance between an atom of the substrate and one of the film.", "interface_dipole_eV": "How far joining raises the film's levels against the substrate's, from where a common vacuum level puts them."}, "search": ["the learned potential PET-MAD, with D3's dispersion, relaxed 32 placings of 2 pairs of endings, and has a work of separation of 3.27 J/m² for this one", "GdGaO₃ ends, before relaxing and in one cell of its face, in O₂, O at 0.5 Å, Gd₂Ga₂ at 1.0 Å, O at 1.6 Å", "PtCoO₂ ends, before relaxing and in one cell of its face, in Pt, O at 2.0 Å, Co at 3.0 Å", "the potential has no spin, and was given Y in place of Gd"], "other_endings": [], "bonding": "shortest distance across 1.98 Å (Pt–O, the film's atom first); contacts within 1.17 times their covalent radii and 0.7 Å of both atoms' shortest: Pt–O 7.2 per nm² at 1.98–2.06 Å, Pt–Ga 4.8 per nm² at 2.54–2.71 Å, Pt–Gd 4.8 per nm² at 2.93–3.07 Å", "structure": {"cell_A": [[5.528, 0.0, 0.0], [0.0, 15.157, 0.0], [0.0, 0.0, 43.2]], "symbols": "O O O Gd Ga Ga Gd O O O O O O Gd Ga Ga Gd O O O O O O Gd Ga Ga Gd O O O O O O Gd Ga Ga Gd O O O O O O Gd Ga Ga Gd O O O O O O Gd Ga Ga Gd O O O O O O Gd Ga Ga Gd O O O O O O Gd Ga Ga Gd O O O O O O Gd Ga Ga Gd O O O O O O Gd Ga Ga Gd O O O O O O Gd Ga Ga Gd O O O O O O Gd Ga Ga Gd O O O O O O Gd Ga Ga Gd O O O O O O Gd Ga Ga Gd O O O O Co O Pt O Co O Pt O Co O Pt O Co O Pt O Co O Pt O Co O Pt O Co O Pt O Co O Pt O Co O Pt O Co O Pt O Co O Pt O Co O Pt O Co O Pt O Co O Pt O Co O Pt O Co O Pt O Co O Pt O Co O Pt O Co O Pt O Co O Pt O Co O Pt O Co O Pt O Co O Pt O Co O Pt", "substrate_atoms": 140, "positions_from_the_learned_potential_A": [[1.83, 3.61, 7.08], [1.83, 0.18, 7.08], [0.12, 5.68, 7.49], [2.92, 1.9, 7.85], [0.16, 15.13, 7.98], [0.17, 3.82, 7.98], [2.43, 5.69, 7.88], [5.22, 1.9, 8.16], [3.9, 4.18, 8.93], [3.9, 7.19, 8.93], [1.07, 4.14, 9.64], [1.08, 7.22, 9.64], [2.54, 1.89, 9.99], [5.15, 5.68, 10.42], [2.78, 15.15, 10.54], [2.78, 3.8, 10.54], [0.34, 1.89, 10.65], [2.97, 5.68, 11.1], [4.41, 3.35, 11.59], [4.41, 0.44, 11.59], [1.66, 3.4, 12.13], [1.66, 0.39, 12.13], [0.17, 5.68, 12.65], [3.11, 1.89, 13.09], [0.0, 0.0, 13.18], [0.0, 3.79, 13.18], [2.42, 5.68, 13.27], [5.36, 1.89, 13.7], [3.87, 4.18, 14.22], [3.87, 7.19, 14.22], [1.11, 4.18, 14.77], [1.11, 7.19, 14.77], [2.6, 1.89, 15.29], [5.18, 5.68, 15.73], [2.76, 0.0, 15.82], [2.76, 3.79, 15.82], [0.35, 1.89, 15.91], [2.93, 5.68, 16.35], [4.42, 3.4, 16.87], [4.42, 0.39, 16.87], [1.66, 3.4, 17.41], [1.66, 0.39, 17.41], [0.17, 5.68, 17.93], [3.11, 1.89, 18.37], [0.0, 0.0, 18.46], [0.0, 3.79, 18.46], [2.42, 5.68, 18.55], [5.36, 1.89, 18.99], [3.85, 4.19, 19.47], [3.85, 7.19, 19.48], [1.11, 4.2, 20.04], [1.1, 7.16, 20.04], [2.58, 1.89, 20.54], [5.17, 5.68, 20.97], [2.78, 0.01, 21.08], [2.78, 3.78, 21.08], [0.37, 1.89, 21.19], [2.96, 5.68, 21.58], [4.47, 3.36, 22.07], [4.47, 0.42, 22.07], [1.67, 3.38, 22.68], [1.67, 0.41, 22.68], [0.21, 5.68, 23.11], [3.19, 1.89, 23.54], [0.07, 15.1, 23.8], [0.07, 3.85, 23.8], [2.39, 5.65, 23.72], [5.4, 1.89, 24.3], [3.8, 4.08, 24.43], [3.6, 7.31, 24.42], [1.83, 11.19, 7.08], [1.83, 7.75, 7.08], [0.12, 13.26, 7.49], [2.92, 9.48, 7.85], [0.16, 7.55, 7.98], [0.17, 11.4, 7.98], [2.43, 13.26, 7.88], [5.22, 9.47, 8.16], [3.9, 11.75, 8.93], [3.9, 14.77, 8.93], [1.07, 11.72, 9.64], [1.08, 14.8, 9.64], [2.54, 9.47, 9.99], [5.15, 13.26, 10.42], [2.78, 7.57, 10.54], [2.78, 11.38, 10.54], [0.34, 9.47, 10.65], [2.97, 13.26, 11.1], [4.41, 10.93, 11.59], [4.41, 8.02, 11.59], [1.66, 10.98, 12.13], [1.66, 7.97, 12.13], [0.17, 13.26, 12.65], [3.11, 9.47, 13.09], [0.0, 7.58, 13.18], [0.0, 11.37, 13.18], [2.42, 13.26, 13.27], [5.36, 9.47, 13.7], [3.87, 11.76, 14.22], [3.87, 14.76, 14.22], [1.11, 11.76, 14.77], [1.11, 14.76, 14.77], [2.6, 9.47, 15.29], [5.18, 13.26, 15.73], [2.76, 7.58, 15.82], [2.76, 11.37, 15.82], [0.35, 9.47, 15.91], [2.93, 13.26, 16.35], [4.42, 10.98, 16.87], [4.42, 7.97, 16.87], [1.66, 10.98, 17.41], [1.66, 7.97, 17.41], [0.17, 13.26, 17.93], [3.11, 9.47, 18.37], [0.0, 7.58, 18.46], [0.0, 11.37, 18.46], [2.42, 13.26, 18.55], [5.36, 9.47, 18.99], [3.85, 11.76, 19.48], [3.85, 14.76, 19.47], [1.1, 11.79, 20.04], [1.11, 14.75, 20.04], [2.55, 9.47, 20.55], [5.17, 13.26, 20.97], [2.74, 7.58, 21.09], [2.74, 11.36, 21.09], [0.32, 9.47, 21.21], [2.96, 13.27, 21.58], [4.4, 10.96, 22.1], [4.4, 7.99, 22.1], [1.55, 10.95, 22.67], [1.55, 8.0, 22.67], [0.21, 13.27, 23.11], [3.03, 9.47, 23.56], [5.46, 7.51, 23.79], [5.46, 11.43, 23.79], [2.39, 13.29, 23.73], [5.19, 9.47, 24.33], [3.59, 11.63, 24.43], [3.81, 14.87, 24.43], [0.23, 8.55, 36.12], [1.61, 9.4, 35.26], [3.0, 10.27, 34.27], [2.99, 10.26, 32.3], [3.04, 10.26, 30.3], [0.28, 8.59, 29.36], [1.66, 9.47, 28.46], [1.94, 9.47, 26.31], [1.61, 11.07, 36.12], [2.99, 11.93, 35.26], [4.38, 12.79, 34.27], [4.37, 12.79, 32.3], [4.37, 12.78, 30.3], [1.64, 11.13, 29.36], [3.03, 11.99, 28.38], [3.29, 11.87, 26.38], [3.0, 8.55, 36.12], [4.38, 9.4, 35.26], [0.23, 10.27, 34.27], [0.23, 10.26, 32.3], [0.26, 10.26, 30.3], [3.04, 8.61, 29.35], [4.45, 9.47, 28.36], [4.77, 9.47, 26.34], [4.38, 11.07, 36.12], [0.23, 11.93, 35.26], [1.61, 12.79, 34.27], [1.61, 12.79, 32.3], [1.61, 12.79, 30.3], [4.41, 11.13, 29.34], [0.27, 11.99, 28.41], [0.55, 11.93, 26.2], [0.23, 13.6, 36.12], [1.61, 14.45, 35.26], [3.0, 0.16, 34.27], [2.99, 0.16, 32.3], [2.96, 0.16, 30.3], [0.22, 13.65, 29.34], [1.58, 14.52, 28.41], [1.21, 14.63, 26.16], [1.61, 0.97, 36.12], [2.99, 1.82, 35.26], [4.38, 2.69, 34.27], [4.37, 2.68, 32.3], [4.35, 2.68, 30.3], [1.57, 1.01, 29.35], [2.95, 1.89, 28.47], [2.63, 1.89, 26.36], [3.0, 13.6, 36.12], [4.38, 14.45, 35.26], [0.23, 0.16, 34.27], [0.23, 0.16, 32.3], [0.19, 0.15, 30.3], [2.97, 13.66, 29.34], [4.32, 14.52, 28.38], [4.03, 14.63, 26.39], [4.38, 0.97, 36.12], [0.23, 1.82, 35.26], [1.61, 2.69, 34.27], [1.61, 2.68, 32.3], [1.57, 2.69, 30.3], [4.33, 1.02, 29.36], [0.16, 1.89, 28.37], [5.48, 1.89, 26.33], [0.23, 3.49, 36.12], [1.61, 4.35, 35.26], [3.0, 5.22, 34.27], [2.99, 5.21, 32.3], [3.0, 5.22, 30.3], [0.2, 3.56, 29.33], [1.58, 4.41, 28.41], [1.21, 4.31, 26.16], [1.61, 6.02, 36.12], [2.99, 6.87, 35.26], [4.38, 7.74, 34.27], [4.37, 7.74, 32.3], [4.41, 7.73, 30.3], [1.62, 6.07, 29.34], [3.03, 6.95, 28.37], [3.29, 7.08, 26.37], [3.0, 3.49, 36.12], [4.38, 4.35, 35.26], [0.23, 5.22, 34.27], [0.23, 5.21, 32.3], [0.23, 5.21, 30.29], [2.96, 3.55, 29.36], [4.32, 4.42, 28.38], [4.03, 4.32, 26.39], [4.38, 6.02, 36.12], [0.23, 6.87, 35.26], [1.61, 7.74, 34.27], [1.61, 7.74, 32.3], [1.66, 7.74, 30.3], [4.39, 6.08, 29.34], [0.27, 6.93, 28.41], [0.55, 7.02, 26.2]], "relaxed_positions_A": [[1.83, 3.61, 7.08], [1.83, 0.18, 7.08], [0.12, 5.68, 7.49], [2.92, 1.9, 7.85], [0.16, 15.13, 7.98], [0.17, 3.82, 7.98], [2.43, 5.69, 7.88], [5.22, 1.9, 8.16], [3.9, 4.18, 8.93], [3.9, 7.19, 8.93], [1.07, 4.14, 9.64], [1.08, 7.22, 9.64], [2.54, 1.89, 9.99], [5.15, 5.68, 10.42], [2.78, 15.15, 10.54], [2.78, 3.8, 10.54], [0.34, 1.89, 10.65], [2.97, 5.68, 11.1], [4.41, 3.35, 11.59], [4.41, 0.44, 11.59], [1.66, 3.4, 12.13], [1.66, 0.39, 12.13], [0.17, 5.68, 12.65], [3.11, 1.89, 13.09], [0.0, 0.0, 13.18], [0.0, 3.79, 13.18], [2.42, 5.68, 13.27], [5.36, 1.89, 13.7], [3.87, 4.18, 14.22], [3.87, 7.19, 14.22], [1.11, 4.18, 14.77], [1.11, 7.19, 14.77], [2.6, 1.89, 15.29], [5.18, 5.68, 15.73], [2.76, 0.0, 15.82], [2.76, 3.79, 15.82], [0.35, 1.89, 15.91], [2.93, 5.68, 16.35], [4.42, 3.4, 16.87], [4.42, 0.39, 16.87], [1.66, 3.4, 17.41], [1.66, 0.39, 17.41], [0.17, 5.68, 17.93], [3.11, 1.89, 18.37], [0.0, 0.0, 18.46], [0.0, 3.79, 18.46], [2.42, 5.68, 18.55], [5.36, 1.89, 18.99], [3.87, 4.17, 19.5], [3.87, 7.2, 19.51], [1.11, 4.17, 20.05], [1.11, 7.18, 20.05], [2.6, 1.89, 20.59], [5.18, 5.68, 20.99], [2.78, 0.01, 21.1], [2.78, 3.78, 21.09], [0.35, 1.89, 21.19], [2.92, 5.68, 21.58], [4.44, 3.37, 22.14], [4.44, 0.42, 22.14], [1.65, 3.4, 22.71], [1.65, 0.39, 22.71], [0.17, 5.67, 23.17], [3.17, 1.89, 23.61], [0.06, 15.1, 23.83], [0.06, 3.84, 23.83], [2.39, 5.66, 23.76], [5.42, 1.89, 24.37], [3.81, 4.07, 24.53], [3.6, 7.33, 24.52], [1.83, 11.19, 7.08], [1.83, 7.75, 7.08], [0.12, 13.26, 7.49], [2.92, 9.48, 7.85], [0.16, 7.55, 7.98], [0.17, 11.4, 7.98], [2.43, 13.26, 7.88], [5.22, 9.47, 8.16], [3.9, 11.75, 8.93], [3.9, 14.77, 8.93], [1.07, 11.72, 9.64], [1.08, 14.8, 9.64], [2.54, 9.47, 9.99], [5.15, 13.26, 10.42], [2.78, 7.57, 10.54], [2.78, 11.38, 10.54], [0.34, 9.47, 10.65], [2.97, 13.26, 11.1], [4.41, 10.93, 11.59], [4.41, 8.02, 11.59], [1.66, 10.98, 12.13], [1.66, 7.97, 12.13], [0.17, 13.26, 12.65], [3.11, 9.47, 13.09], [0.0, 7.58, 13.18], [0.0, 11.37, 13.18], [2.42, 13.26, 13.27], [5.36, 9.47, 13.7], [3.87, 11.76, 14.22], [3.87, 14.76, 14.22], [1.11, 11.76, 14.77], [1.11, 14.76, 14.77], [2.6, 9.47, 15.29], [5.18, 13.26, 15.73], [2.76, 7.58, 15.82], [2.76, 11.37, 15.82], [0.35, 9.47, 15.91], [2.93, 13.26, 16.35], [4.42, 10.98, 16.87], [4.42, 7.97, 16.87], [1.66, 10.98, 17.41], [1.66, 7.97, 17.41], [0.17, 13.26, 17.93], [3.11, 9.47, 18.37], [0.0, 7.58, 18.46], [0.0, 11.37, 18.46], [2.42, 13.26, 18.55], [5.36, 9.47, 18.99], [3.87, 11.74, 19.51], [3.87, 14.77, 19.5], [1.11, 11.76, 20.05], [1.11, 14.77, 20.05], [2.57, 9.47, 20.61], [5.18, 13.26, 20.99], [2.74, 7.58, 21.11], [2.74, 11.36, 21.11], [0.3, 9.47, 21.21], [2.92, 13.26, 21.58], [4.38, 10.96, 22.17], [4.38, 7.98, 22.17], [1.54, 10.97, 22.71], [1.54, 7.97, 22.71], [0.17, 13.27, 23.17], [3.05, 9.47, 23.59], [5.45, 7.5, 23.85], [5.46, 11.44, 23.86], [2.39, 13.29, 23.76], [5.23, 9.47, 24.43], [3.6, 11.61, 24.52], [3.81, 14.87, 24.53], [0.25, 8.56, 36.23], [1.63, 9.42, 35.37], [3.02, 10.28, 34.38], [3.01, 10.28, 32.41], [3.05, 10.27, 30.4], [0.28, 8.6, 29.45], [1.68, 9.47, 28.54], [1.87, 9.48, 26.43], [1.63, 11.09, 36.23], [3.01, 11.94, 35.37], [4.4, 12.81, 34.38], [4.39, 12.8, 32.41], [4.39, 12.79, 30.41], [1.65, 11.15, 29.45], [3.05, 12.0, 28.48], [3.31, 11.87, 26.47], [3.02, 8.56, 36.23], [4.4, 9.42, 35.37], [0.25, 10.28, 34.38], [0.25, 10.28, 32.41], [0.27, 10.28, 30.41], [3.05, 8.61, 29.44], [4.46, 9.48, 28.45], [4.74, 9.47, 26.43], [4.4, 11.09, 36.23], [0.25, 11.94, 35.37], [1.63, 12.81, 34.38], [1.63, 12.8, 32.41], [1.63, 12.8, 30.41], [4.43, 11.15, 29.44], [0.29, 12.01, 28.51], [0.56, 11.94, 26.26], [0.25, 13.61, 36.23], [1.63, 14.47, 35.37], [3.02, 0.18, 34.38], [3.01, 0.17, 32.41], [2.98, 0.17, 30.41], [0.24, 13.66, 29.45], [1.6, 14.52, 28.51], [1.23, 14.62, 26.22], [1.63, 0.98, 36.23], [3.01, 1.84, 35.37], [4.4, 2.71, 34.38], [4.39, 2.7, 32.41], [4.38, 2.69, 30.41], [1.59, 1.02, 29.45], [2.97, 1.89, 28.56], [2.66, 1.9, 26.5], [3.02, 13.61, 36.23], [4.4, 14.47, 35.37], [0.25, 0.18, 34.38], [0.25, 0.17, 32.41], [0.21, 0.17, 30.41], [2.99, 13.67, 29.45], [4.35, 14.53, 28.48], [4.04, 14.63, 26.48], [4.4, 0.98, 36.23], [0.25, 1.84, 35.37], [1.63, 2.71, 34.38], [1.63, 2.7, 32.41], [1.59, 2.7, 30.41], [4.36, 1.03, 29.45], [0.18, 1.9, 28.44], [5.52, 1.89, 26.4], [0.25, 3.51, 36.23], [1.63, 4.36, 35.37], [3.02, 5.23, 34.38], [3.01, 5.23, 32.41], [3.02, 5.22, 30.41], [0.22, 3.57, 29.43], [1.6, 4.43, 28.51], [1.22, 4.32, 26.22], [1.63, 6.04, 36.23], [3.01, 6.89, 35.37], [4.4, 7.76, 34.38], [4.39, 7.75, 32.41], [4.42, 7.75, 30.41], [1.63, 6.07, 29.45], [3.04, 6.95, 28.48], [3.31, 7.08, 26.47], [3.02, 3.51, 36.23], [4.4, 4.36, 35.37], [0.25, 5.23, 34.38], [0.25, 5.23, 32.41], [0.25, 5.21, 30.41], [2.98, 3.57, 29.46], [4.34, 4.43, 28.48], [4.04, 4.32, 26.48], [4.4, 6.04, 36.23], [0.25, 6.89, 35.37], [1.63, 7.76, 34.38], [1.63, 7.75, 32.41], [1.67, 7.75, 30.41], [4.41, 6.09, 29.45], [0.28, 6.94, 28.51], [0.56, 6.99, 26.26]], "largest_force_eV_per_A": 0.019}, "run_times": ["structure search with the learned potential PET-MAD and D3 (236 atoms): 609 s on 16 vCPUs (AMD EPYC).", "r²SCAN+rVV10 potentials and edges of a bulk crystal in our DFT code (20 atoms): 6 s on 16 vCPUs (AMD EPYC).", "HSE06 band edges of a bulk crystal in our DFT code (20 atoms): 21 s on 60 vCPUs (AMD EPYC).", "r²SCAN+rVV10 relaxation of a slab in our DFT code, 3 runs (140 to 236 atoms): 1,166 to 16,200 s each on 16 vCPUs (Intel Xeon).", "r²SCAN+rVV10 single point of a slab in our DFT code, 2 runs (140 to 236 atoms): 681 to 4,670 s each on 16 vCPUs (Intel Xeon).", "r²SCAN+rVV10 relaxation of a slab in our DFT code (96 atoms): 203 s on 16 vCPUs (AMD EPYC).", "r²SCAN+rVV10 single point of a slab in our DFT code (96 atoms): 168 s on 16 vCPUs (Intel Xeon)."]}